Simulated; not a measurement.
{"series": "Core-level shifts of Al in germanium", "what_changes": "its site, its partner and the charge", "about": "These values are gathered from the members' own records, and the series may have further members that aren't given here. A pair of members is compared in the methods that have both. The methods disagree on it if two put it in opposite orders, each by more than any stated margin, and it's otherwise too close to tell if one is within that margin. Signs are counted likewise. A percentage is null where the mean size is within the margin. Agreement between methods doesn't show that they're right.", "quantities": [{"quantity": "its Al 2p shift, against the line of Al_Ge(-1) in the same crystal, in eV", "methods_and_checks": ["Each is a ΔSCF shift in VASP, with a whole core hole, on r²SCAN's structure in a cell of 216 sites, and is positive for a higher binding energy. A small v is a vacancy. This method missed its lab check: r²SCAN's shifts of hosts' atoms were a mean 56% off those measured for the same bonds at surfaces, at interfaces and in films, mostly too large at charged defects and too small at neutral ones, and its shifts of guests were 89% off. That of Si–H in silicon had the wrong sign, and no metal's line was checked. In our tests on a few gas molecules, the frozen core of this PAW file for Al put two Al 2p shifts a mean 0.15 eV (12%) off all-electron ΔSCF's in PySCF. With one k-point, atoms that should be alike beside a deep defect in silicon can differ in their places and shifts, and the most shifted of them is the one given. This host's narrow gap probably gives it the same error."], "members": [{"member": "Al_Ge–As_Ge(0)", "note": "The Al has 3 Ge at 2.44 to 2.45 Å and 1 As at 2.48 Å.", "r²SCAN": 0.62, "HSE06": 0.63, "PBEsol": 0.56}, {"member": "Al_Ge–Bi_Ge(0)", "note": "The Al has 3 Ge at 2.42 Å and 1 Bi at 2.68 Å.", "r²SCAN": 0.46, "HSE06": 0.47, "PBEsol": 0.42}, {"member": "Al_Ge–C_Ge(-1)", "note": "The Al has 1 C at 2.06 Å and 3 Ge at 2.50 to 2.51 Å.", "r²SCAN": 0.55, "HSE06": 0.54, "PBEsol": 0.48}, {"member": "Al_Ge–F_i(-2)", "note": "The Al has 1 F at 1.80 Å and 4 Ge at 2.45 to 2.58 Å.", "r²SCAN": -0.03, "HSE06": -0.05, "PBEsol": -0.06}, {"member": "Al_Ge–F_i(0)", "note": "The Al has 1 F at 1.74 Å and 3 Ge at 2.41 to 2.42 Å.", "r²SCAN": 0.92, "HSE06": 0.91, "PBEsol": 0.82}, {"member": "Al_Ge–H_i(0)", "note": "The Al has 1 H at 1.69 Å and 3 Ge at 2.41 to 2.43 Å.", "r²SCAN": 0.78, "HSE06": 0.8, "PBEsol": 0.69}, {"member": "Al_Ge–Li_i(0)", "note": "The Al has 4 Ge at 2.41 to 2.49 Å and 1 Li at 2.55 Å.", "r²SCAN": 0.39, "HSE06": 0.4, "PBEsol": 0.35}, {"member": "Al_Ge–N_Ge(-2)", "note": "The Al has 1 N at 1.87 Å and 3 Ge at 2.49 to 2.54 Å.", "r²SCAN": 0.57, "HSE06": 0.57, "PBEsol": 0.49}, {"member": "Al_Ge–N_Ge(0)", "note": "The Al has 1 N at 2.01 Å and 3 Ge at 2.51 to 2.52 Å. With the hole the lowest empty level lies only 0.07 eV in PBEsol above the highest filled one, at this k-point. So some charge may have fallen towards that hole, or another final state may lie close by, and this shift is less sure.", "r²SCAN": 1.2, "HSE06": 1.21, "PBEsol": 1.08}, {"member": "Al_Ge–O_i(-1)", "note": "The Al has 1 O at 1.69 Å and 3 Ge at 2.41 to 2.43 Å.", "r²SCAN": -0.12, "HSE06": -0.15, "PBEsol": -0.14}, {"member": "Al_Ge–P_Ge(0)", "note": "The Al has 1 P at 2.41 Å and 3 Ge at 2.45 to 2.46 Å.", "r²SCAN": 0.67, "HSE06": 0.69, "PBEsol": 0.61}, {"member": "Al_Ge–S_Ge(+1)", "note": "The Al has 1 S at 2.44 Å and 3 Ge at 2.45 to 2.46 Å. With the hole the lowest empty level lies only 0.14 eV in PBEsol above the highest filled one, at this k-point. So some charge may have fallen towards that hole, or another final state may lie close by, and this shift is less sure.", "r²SCAN": 1.27, "HSE06": 1.29, "PBEsol": 1.16}, {"member": "Al_Ge–Sb_Ge(0)", "note": "The Al has 3 Ge at 2.43 Å and 1 Sb at 2.63 Å.", "r²SCAN": 0.45, "HSE06": 0.46, "PBEsol": 0.41}, {"member": "Al_Ge–v_Ge(-3)", "note": "The Al has 6 Ge at 2.72 to 2.73 Å.", "r²SCAN": 0.67, "HSE06": 0.78}], "agreement": {"margin": 0.1, "all methods": {"on_each_member's_sign": {"agree": 13, "disagree": 0, "too_close_to_tell": 1}, "on_each_pair's_order": {"agree": 72, "disagree": 0, "too_close_to_tell": 19}}, "HSE06 against r²SCAN": {"on_each_member's_sign": {"agree": 13, "disagree": 0, "too_close_to_tell": 1}, "on_each_pair's_order": {"agree": 74, "disagree": 0, "too_close_to_tell": 17}, "mean_difference": 0.0107, "mean_absolute_difference_as_percent_of_the_mean_size": 3.3, "mean_absolute_difference_in_changes_between_members_as_percent_of_their_mean_size": 7.0}, "PBEsol against r²SCAN": {"on_each_member's_sign": {"agree": 12, "disagree": 0, "too_close_to_tell": 1}, "on_each_pair's_order": {"agree": 63, "disagree": 0, "too_close_to_tell": 15}, "mean_difference": -0.0662, "mean_absolute_difference_as_percent_of_the_mean_size": 10.7, "mean_absolute_difference_in_changes_between_members_as_percent_of_their_mean_size": 8.2}}}]}